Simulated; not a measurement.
{"material": "perovskite SrTiO₃ with 6 Ba for Sr in 8 formula units, with its cations in a quasi-random order, stress-free", "wanted": "its energy against competing phases", "series": ["perovskite SrTiO₃ with n times 1 Ba for Sr, with its cations in a quasi-random order, stress-free: the share changes", "perovskite SrTiO₃ with 6 M for Sr in 8 formula units, with its cations in a quasi-random order, stress-free: M changes", "perovskite SrMO₃ with 6 Ba for Sr in 8 formula units, with its cations in a quasi-random order, stress-free: M changes"], "method": "Plane-wave PAW DFT in VASP 6.6.1 (a patched build, r10), at 0 K and without spin, in a neutral periodic cell, Sr₂Ba₆Ti₈O₂₄. It has a cutoff of 600 eV, mostly the GW potentials, a correction for Pulay stress, and 8 k-points, moved a quarter of a step off Γ. Its cations' order is the one in that cell whose pair correlations are nearest to a random alloy's. The learned potential PET-MAD searched for distortions from 34 shaken starts, and PBEsol relaxed its lowest 3 minima and went on from the lowest. As the cell repeats, its remaining Sr atoms form endless rows of sites under 4 Å apart. Each functional relaxed the atoms and the lattice itself, and went on downhill wherever a vibration at Γ was unstable, alone or with a strain, whose stiffness was taken from the learned potential. So only distortions with this cell's period were tried. Each other phase has its own search and relaxations, in a cell and on a k-mesh of its own. HSE06's energies are for the r²SCAN+rVV10 structures, as PBEsol's on a fine k-mesh plus the hybrid's change from it on a coarse one.", "definitions": "A formula unit is that of the undoped host, SrTiO₃, with its share of any added or missing atoms. Energies have no zero-point or thermal part, and no surfaces. A cell's framework is the bonds of the cations on Ti's sites, up to 1.3 times each one's mean length. The cell counts as its phase while it keeps most of the ideal framework's bonds, gains few others, and keeps roughly its shape, so it may be tilted, distorted, or rebuilt around a dopant. Coordinations are Hoppe's effective ones. Other compounds of these elements, which weren't tried, may lie lower.", "known_errors": ["These energies have no check against measurements for such oxides.", "In four cases, finer k-meshes moved these energies by up to 1.5 meV per formula unit (6% of that difference), and HSE06's by up to 4 meV (1% of that one).", "A doped cell is one arrangement, and not an average over them. So the arrangement, and the cell's shape, can decide the sign of a change, and of a trend with the share.", "The learned potential slightly favours polar forms. Of the first 135 cells that were searched again from another seed, two ended lower, by 1 and 4 meV per formula unit. "], "a_formula_unit_could_split_into": {"perovskite SrTiO₃": 0.25, "perovskite BaTiO₃": 0.75}, "its energy over the compounds into which it could split, in meV per formula unit": {"r²SCAN+rVV10": 14.5, "PBEsol": 10.9, "LDA": 11.8, "HSE06": 16.1, "methods_agree_on_the_sign": "yes"}, "each_phase_in_r²SCAN+rVV10": {"perovskite": {"space_group": "Cm", "a_b_c_A": [3.98, 3.98, 3.973], "volume_per_formula_unit_A3": 62.93, "mean_bond_A_and_coordination": {"Ba": [2.822, 11.9], "Sr": [2.767, 11.8], "Ti": [1.955, 5.4]}, "framework's_bonds": {"ideal": 48, "lost": 0, "new": 0}, "largest_shift_from_an_ideal_site_A": 0.19, "HSE06_gap_eV": 3.73}, "perovskite SrTiO₃": {"space_group": "Cc", "a_b_c_A": [3.899, 3.899, 3.894], "volume_per_formula_unit_A3": 59.2, "mean_bond_A_and_coordination": {"Sr": [2.743, 11.7], "Ti": [1.949, 5.9]}, "framework's_bonds": {"ideal": 24, "lost": 0, "new": 0}, "largest_shift_from_an_ideal_site_A": 0.13, "HSE06_gap_eV": 3.49}, "perovskite BaTiO₃": {"space_group": "R3m", "a_b_c_A": [4.005, 4.005, 4.007], "volume_per_formula_unit_A3": 64.27, "mean_bond_A_and_coordination": {"Ba": [2.829, 11.9], "Ti": [1.952, 5.1]}, "framework's_bonds": {"ideal": 24, "lost": 0, "new": 0}, "largest_shift_from_an_ideal_site_A": 0.19, "HSE06_gap_eV": 3.87}}, "run_times": ["a search with the learned potential PET-MAD, 3 runs (20 to 40 atoms): 81 to 236 s each on 16 vCPUs (AMD EPYC).", "PBEsol relaxation in VASP, 6 runs (40 atoms): 361 to 2,093 s each on 32 vCPUs (AMD EPYC).", "PBEsol forces on displaced atoms in VASP, 4 runs (40 atoms): 1,183 to 2,685 s each on 32 vCPUs (AMD EPYC, Intel Xeon).", "r²SCAN+rVV10 relaxation in VASP (40 atoms): 1,710 s on 32 vCPUs (AMD EPYC).", "PBEsol permittivity and Born charges by perturbation theory in VASP, 2 runs (40 atoms): 2,138 to 2,639 s each on 32 vCPUs (AMD EPYC).", "r²SCAN+rVV10 forces on displaced atoms in VASP, 4 runs (40 atoms): 795 to 1,291 s each on 32 vCPUs (AMD EPYC, Intel Xeon).", "r²SCAN+rVV10 relaxation under constant forces in VASP, 5 runs (40 atoms): 973 to 1,634 s each on 32 vCPUs (AMD EPYC, Intel Xeon).", "r²SCAN+rVV10 levels on a fine mesh in VASP (40 atoms): 850 s on 32 vCPUs (AMD EPYC).", "PBEsol relaxation under constant forces in VASP, 3 runs (40 atoms): 443 to 1,310 s each on 32 vCPUs (AMD EPYC).", "PBEsol levels on a fine mesh in VASP, 2 runs (40 atoms): 412 to 735 s each on 32 vCPUs (AMD EPYC, Intel Xeon).", "LDA relaxation in VASP (40 atoms): 980 s on 32 vCPUs (AMD EPYC).", "LDA forces on displaced atoms in VASP, 2 runs (40 atoms): 285 to 1,323 s each on 32 vCPUs (AMD EPYC).", "LDA permittivity and Born charges by perturbation theory in VASP (40 atoms): 2,191 s on 32 vCPUs (Intel Xeon).", "LDA relaxation under constant forces in VASP, 2 runs (40 atoms): 331 to 932 s each on 32 vCPUs (AMD EPYC).", "LDA levels on a fine mesh in VASP (40 atoms): 637 s on 32 vCPUs (AMD EPYC).", "HSE06 single point in VASP, 3 runs (20 to 40 atoms): 371 to 1,172 s each on 32 vCPUs (AMD EPYC).", "dielectric-dependent hybrid single point in VASP (40 atoms): 1,002 s on 32 vCPUs (AMD EPYC).", "PBEsol relaxation in VASP, 6 runs (20 atoms): 125 to 316 s each on 16 vCPUs (AMD EPYC, Intel Xeon).", "PBEsol forces on displaced atoms in VASP, 4 runs (20 atoms): 767 to 1,289 s each on 16 vCPUs (AMD EPYC).", "r²SCAN+rVV10 relaxation in VASP, 3 runs (20 atoms): 293 to 1,237 s each on 16 vCPUs (AMD EPYC).", "PBEsol permittivity and Born charges by perturbation theory in VASP, 2 runs (20 atoms): 1,120 to 1,308 s each on 16 vCPUs (AMD EPYC, Intel Xeon).", "r²SCAN+rVV10 forces on displaced atoms in VASP, 5 runs (20 atoms): 593 to 859 s each on 16 vCPUs (AMD EPYC).", "LDA relaxation in VASP, 2 runs (20 atoms): 174 to 856 s each on 16 vCPUs (AMD EPYC, Intel Xeon).", "LDA forces on displaced atoms in VASP, 3 runs (20 atoms): 135 to 547 s each on 16 vCPUs (AMD EPYC).", "PBEsol levels on a fine mesh in VASP, 2 runs (20 atoms): 176 to 291 s each on 16 vCPUs (AMD EPYC)."]}